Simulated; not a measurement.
{"series": "Ordered monolayers: R–NH₂ → RNH₂*; bare wurtzite ZnO(10-10); 2.98 molecules per nm²", "what_changes": "the tail", "about": "These values are gathered from the members' own records, and the series may have further members that aren't given here. A pair of members is compared in the methods that have both. The methods disagree on it if two put it in opposite orders, each by more than any stated margin, and it's otherwise too close to tell if one is within that margin. Signs are counted likewise. A percentage is null where the mean size is within the margin. Agreement between methods doesn't show that they're right.", "quantities": [{"quantity": "the energy of the equation, per molecule, in eV", "methods_and_checks": ["Plane-wave PAW DFT in VASP 6.6.1, at 0 K with no vibrations. rev-vdW-DF2 relaxed the structures, and r²SCAN+rVV10, optB88-vdW and BEEF-vdW are single points on those. These calculations missed our marks against measured monolayers, as their changes of work function are off by 69 to 87%, mostly too negative, and their energies are unchecked. A second, harder search of 55 random layers found a packing over 0.1 eV lower for 3 of them, by up to 0.3 eV (16%). It moved their changes of work function, which depend strongly on the packing, by about 0.14 eV (12%) on average, and by up to 1.6 eV."], "members": [{"member": "R = butyl", "rev-vdW-DF2": -1.81, "r²SCAN+rVV10": -1.97, "optB88-vdW": -2.02, "BEEF-vdW": -1.38}, {"member": "R = phenyl", "rev-vdW-DF2": -1.65, "r²SCAN+rVV10": -1.79, "optB88-vdW": -1.85, "BEEF-vdW": -1.34}, {"member": "R = octyl", "rev-vdW-DF2": -2.07, "r²SCAN+rVV10": -2.2, "optB88-vdW": -2.41, "BEEF-vdW": -1.67}, {"member": "R = 1H,1H,2H,2H-perfluorodecyl", "rev-vdW-DF2": -2.15, "r²SCAN+rVV10": -2.39, "optB88-vdW": -2.71, "BEEF-vdW": -2.08}, {"member": "R = dodecyl", "rev-vdW-DF2": -2.4, "r²SCAN+rVV10": -2.53, "optB88-vdW": -2.86, "BEEF-vdW": -1.92}, {"member": "R = octadecyl", "rev-vdW-DF2": -2.9, "r²SCAN+rVV10": -3.05, "optB88-vdW": -3.58, "BEEF-vdW": -2.24}], "agreement": {"margin": 0.1, "all methods": {"on_each_member's_sign": {"agree": 6, "disagree": 0}, "on_each_pair's_order": {"agree": 12, "disagree": 1, "too_close_to_tell": 2}}, "r²SCAN+rVV10 against rev-vdW-DF2": {"on_each_member's_sign": {"agree": 6, "disagree": 0}, "on_each_pair's_order": {"agree": 14, "disagree": 0, "too_close_to_tell": 1}, "mean_difference": -0.158, "mean_absolute_difference_as_percent_of_the_mean_size": 7.3, "mean_absolute_difference_in_changes_between_members_as_percent_of_their_mean_size": 8.0}, "optB88-vdW against rev-vdW-DF2": {"on_each_member's_sign": {"agree": 6, "disagree": 0}, "on_each_pair's_order": {"agree": 14, "disagree": 0, "too_close_to_tell": 1}, "mean_difference": -0.408, "mean_absolute_difference_as_percent_of_the_mean_size": 18.9, "mean_absolute_difference_in_changes_between_members_as_percent_of_their_mean_size": 44.1}, "BEEF-vdW against rev-vdW-DF2": {"on_each_member's_sign": {"agree": 6, "disagree": 0}, "on_each_pair's_order": {"agree": 12, "disagree": 1, "too_close_to_tell": 2}, "mean_difference": 0.392, "mean_absolute_difference_as_percent_of_the_mean_size": 18.1, "mean_absolute_difference_in_changes_between_members_as_percent_of_their_mean_size": 43.1}}}, {"quantity": "the change of work function, in eV", "methods_and_checks": ["Plane-wave PAW DFT in VASP 6.6.1, at 0 K with no vibrations. rev-vdW-DF2 relaxed the structures, and r²SCAN+rVV10, optB88-vdW and BEEF-vdW are single points on those. These calculations missed our marks against measured monolayers, as their changes of work function are off by 69 to 87%, mostly too negative, and their energies are unchecked. A second, harder search of 55 random layers found a packing over 0.1 eV lower for 3 of them, by up to 0.3 eV (16%). It moved their changes of work function, which depend strongly on the packing, by about 0.14 eV (12%) on average, and by up to 1.6 eV."], "members": [{"member": "R = butyl", "rev-vdW-DF2": -2.05, "r²SCAN+rVV10": -2.05, "optB88-vdW": -2.06, "BEEF-vdW": -2.03}, {"member": "R = phenyl", "rev-vdW-DF2": -1.51, "r²SCAN+rVV10": -1.5, "optB88-vdW": -1.52, "BEEF-vdW": -1.47}, {"member": "R = octyl", "rev-vdW-DF2": -2.06, "r²SCAN+rVV10": -2.06, "optB88-vdW": -2.07, "BEEF-vdW": -2.04}, {"member": "R = 1H,1H,2H,2H-perfluorodecyl", "rev-vdW-DF2": -0.8, "r²SCAN+rVV10": -0.77, "optB88-vdW": -0.81, "BEEF-vdW": -0.76}, {"member": "R = dodecyl", "rev-vdW-DF2": -2.04, "r²SCAN+rVV10": -2.03, "optB88-vdW": -2.05, "BEEF-vdW": -2.02}, {"member": "R = octadecyl", "rev-vdW-DF2": -2.04, "r²SCAN+rVV10": -2.03, "optB88-vdW": -2.05, "BEEF-vdW": -2.02}], "agreement": {"margin": 0.3, "all methods": {"on_each_member's_sign": {"agree": 6, "disagree": 0}, "on_each_pair's_order": {"agree": 9, "disagree": 0, "too_close_to_tell": 6}}, "r²SCAN+rVV10 against rev-vdW-DF2": {"on_each_member's_sign": {"agree": 6, "disagree": 0}, "on_each_pair's_order": {"agree": 9, "disagree": 0, "too_close_to_tell": 6}, "mean_difference": 0.01, "mean_absolute_difference_as_percent_of_the_mean_size": 0.6, "mean_absolute_difference_in_changes_between_members_as_percent_of_their_mean_size": 2.3}, "optB88-vdW against rev-vdW-DF2": {"on_each_member's_sign": {"agree": 6, "disagree": 0}, "on_each_pair's_order": {"agree": 9, "disagree": 0, "too_close_to_tell": 6}, "mean_difference": -0.01, "mean_absolute_difference_as_percent_of_the_mean_size": 0.6, "mean_absolute_difference_in_changes_between_members_as_percent_of_their_mean_size": 0.0}, "BEEF-vdW against rev-vdW-DF2": {"on_each_member's_sign": {"agree": 6, "disagree": 0}, "on_each_pair's_order": {"agree": 9, "disagree": 0, "too_close_to_tell": 6}, "mean_difference": 0.0267, "mean_absolute_difference_as_percent_of_the_mean_size": 1.5, "mean_absolute_difference_in_changes_between_members_as_percent_of_their_mean_size": 2.0}}}]}